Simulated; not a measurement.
{"series": "Adsorption of the hydrides of C, N, O and F on hydroxylated α-Al₂O₃(1-102), with 4.1 terminal OH and 4.1 bridging OH per nm²", "what_changes": "the element", "about": "These values are gathered from the members' own records, and the series may have further members that aren't given here. A pair of members is compared in the methods that have both. The methods disagree on it if two put it in opposite orders, each by more than any stated margin, and it's otherwise too close to tell if one is within that margin. Signs are counted likewise. A percentage is null where the mean size is within the margin. Agreement between methods doesn't show that they're right.", "quantities": [{"quantity": "adsorption energy, in eV", "methods_and_checks": ["Plane-wave PAW DFT, with one adsorbate in a periodic slab's cell. A learned potential proposed the poses, r²SCAN+rVV10 relaxed the best, and the other functionals took its lowest structure, which they relaxed again on metals and left as it was elsewhere, so another form may be lower in them. Each value is for the lowest structure found in which the adsorbate stays whole, counted from the clean slab and the free adsorbate, and is negative for binding. A member that reacted in every start, or in effect in its lowest structure, is missing. Reactions weren't searched for and no barrier was calculated, so a member with no remark on a lower product may be only metastable too. Members can also differ in their cell, as each one's coverage shows, and unlike surfaces in their slab's thickness and in how fully they're ended."], "members": [{"member": "CH4", "note": "0.8 per nm²; no bond to the surface; counted from a metastable form of the clean slab; its class is unchecked against measurements", "r²SCAN+rVV10": -0.22, "rev-vdW-DF2": -0.17, "RPBE-D3": -0.22, "HSE06-D3": -0.23, "ωB97M-V": -0.23}, {"member": "NH3", "note": "0.8 per nm²; N bonded to the surface's Al at 1.97 Å, hydrogen-bonded; counted from a metastable form of the clean slab; its class is unchecked against measurements", "r²SCAN+rVV10": -1.99, "rev-vdW-DF2": -1.79, "RPBE-D3": -1.74, "HSE06-D3": -1.98, "ωB97M-V": -1.98}, {"member": "H2O", "note": "0.8 per nm²; O bonded to the surface's Al at 1.88 Å, hydrogen-bonded; counted from a metastable form of the clean slab; its class is unchecked against measurements", "r²SCAN+rVV10": -2.06, "rev-vdW-DF2": -1.83, "RPBE-D3": -1.69, "HSE06-D3": -1.98, "ωB97M-V": -2.01}], "agreement": {"margin": 0.05, "all methods": {"on_each_member's_sign": {"agree": 3, "disagree": 0}, "on_each_pair's_order": {"agree": 2, "disagree": 0, "too_close_to_tell": 1}}, "rev-vdW-DF2 against r²SCAN+rVV10": {"on_each_member's_sign": {"agree": 3, "disagree": 0}, "on_each_pair's_order": {"agree": 2, "disagree": 0, "too_close_to_tell": 1}, "mean_difference": 0.16, "mean_absolute_difference_as_percent_of_the_mean_size": 11.2, "mean_absolute_difference_in_changes_between_members_as_percent_of_their_mean_size": 9.8}, "RPBE-D3 against r²SCAN+rVV10": {"on_each_member's_sign": {"agree": 3, "disagree": 0}, "on_each_pair's_order": {"agree": 2, "disagree": 0, "too_close_to_tell": 1}, "mean_difference": 0.207, "mean_absolute_difference_as_percent_of_the_mean_size": 14.5, "mean_absolute_difference_in_changes_between_members_as_percent_of_their_mean_size": 20.1}, "HSE06-D3 against r²SCAN+rVV10": {"on_each_member's_sign": {"agree": 3, "disagree": 0}, "on_each_pair's_order": {"agree": 2, "disagree": 0, "too_close_to_tell": 1}, "mean_difference": 0.0267, "mean_absolute_difference_as_percent_of_the_mean_size": 2.3, "mean_absolute_difference_in_changes_between_members_as_percent_of_their_mean_size": 4.9}, "ωB97M-V against r²SCAN+rVV10": {"on_each_member's_sign": {"agree": 3, "disagree": 0}, "on_each_pair's_order": {"agree": 2, "disagree": 0, "too_close_to_tell": 1}, "mean_difference": 0.0167, "mean_absolute_difference_as_percent_of_the_mean_size": 1.6, "mean_absolute_difference_in_changes_between_members_as_percent_of_their_mean_size": 3.3}}}]}